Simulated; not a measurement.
{"formula": "TiP2O7", "space_group": "P2_1/c", "property": "Bader charges", "method": {"name": "r²SCAN, with Bader's analysis of the density", "program": "our DFT code", "known_error": "In our tests on over 100 crystals, our DFT code's and VASP's mean charges of an element differed by 0.01 e in the median, and by about 0.3 e at most, in perchlorates, where our DFT code's match a calculation with all the electrons."}, "notes": ["Sites are numbered by element in the order of the structure's list, and are given only where an element's atoms differ by 0.05 e or more.", "A Bader charge is not an oxidation state: in a salt it's usually smaller, and in an alloy it also counts how the atoms share the space.", "Our own script averages the atoms' charges, and gives any maximum of the density on a bond between two like atoms of a non-metal or metalloid to those atoms.", "The remaining notes are on the crystal's structure and ground state.", "In a wide-gap oxide of Ti, V, Nb, Ta, Mo or W, the gap in r²SCAN is typically 0 to 15% below the measured edge of absorption, by our tests."], "structure": {"cell": {"a": 5.065, "b": 12.515, "c": 9.523, "beta": 121.24}, "sites": [["Ti", "4e", 0.1198, 0.1498, 0.3427], ["P", "4e", 0.2905, 0.6917, 0.5635], ["P", "4e", 0.4023, 0.0225, 0.6952], ["O", "4e", 0.0395, 0.6811, 0.385], ["O", "4e", 0.1644, 0.5283, 0.225], ["O", "4e", 0.1849, 0.7416, 0.1583], ["O", "4e", 0.2687, 0.1128, 0.5713], ["O", "4e", 0.3418, 0.573, 0.6337], ["O", "4e", 0.4049, 0.2301, 0.9122], ["O", "4e", 0.4309, 0.0593, 0.3477]], "relaxed_in": "r²SCAN", "starting_structure": "a guess, made by putting other elements into another crystal's structure, and relaxing or resizing it with learned potentials"}, "values": {"mean_charges_e": {"Ti": 2.49, "P": 3.91, "O": -1.47}, "charges_of_unlike_sites_e": {"O1": -1.45, "O2": -1.46, "O3": -1.44, "O4": -1.46, "O5": -1.59, "O6": -1.46, "O7": -1.46}, "mean_basin_volumes_Å3": {"Ti": 6.7, "P": 2.8, "O": 16.0}}, "ground_state": {"method": "r²SCAN", "program": "our DFT code", "energy_above_hull_meV_per_atom": 0, "magnetic_order": "none"}, "notes_on_the_results": {"notes": ["The basins leave out 4% of the cell, where the density is under 0.001 electrons per bohr³."]}, "run_times": {"this_property": ["Our DFT code, r²SCAN single point with Bader charges (40 atoms, 80 k-points): 42 s on 16 vCPUs (AMD EPYC)."]}}